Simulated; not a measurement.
{"property": "how strain changes a point defect's energies", "host": "bixbyite Sc2O3", "formula": "Sc2O3", "defect": "Al on a site of Sc paired with a vacancy of O", "symbol": "Al_Sc–v_O", "method": "Plane-wave PAW DFT, in a supercell of 160 sites with one k-point away from Γ, Gaussian smearing of 0.01 eV and no symmetry, at 0 K and without vibrations, dispersion or spin–orbit coupling. Each charge starts from its own lowest site, structure and spin, which a search of many sites, rebonded shapes and random moves had found in r²SCAN and HSE06, without strain and with an older build. HSE06 relaxed the atoms to 0.005 eV/Å without strain, and to 0.01 at each strain of the series. DD-r²SCAN and r²SCAN each moved the atoms again, without strain. Each method has its own lattice and elastic constants, and its cutoff's middle is 510 eV in HSE06, 570 eV in DD-r²SCAN and 570 eV in r²SCAN. DD-r²SCAN is a dielectric-dependent global hybrid on r²SCAN, whose 23.5% of exact exchange is the inverse of r²SCAN's optical permittivity. Each relaxed cell was searched for lower electronic states, with an open shell's net spin held. A strained one starts from the unstrained structure and magnetic order, so another form may come lower under strain. Dipoles come from the stress less the perfect supercell's, averaged over the defect's own symmetry. Charged formation energies have Kumagai and Oba's correction, with r²SCAN's static permittivity and its slope in the strain. Their dipoles take the band edge's own slope, in place of the program's estimated offset.", "known_error": "Against measurements, and as a share of their mean size, HSE06 missed the volumes of 12 dopants in Si, Ge, GaAs and diamond by 20% on average, the pressure shifts of 16 levels in Si, Ge, GaAs and InP by 19%, and the traceless dipoles of 6 defects in Si and diamond by 26%, with every clear sign right. Most of those levels' shifts are largely the band's own. No other host was checked, and so no oxide or nitride.", "definitions": "Strain and stress are positive in tension. The conventional cell's a lies along x and its b in the plane of x and y, and tensors are listed as xx, yy, zz, yz, xz and xy. The elastic dipole is minus the formation energy's slope in the strain, with the atoms' chemical potentials fixed. The relaxation volume is that energy's slope in the pressure, where 1 Å³ is 6.24 meV/GPa. It's the crystal's change of volume at a fixed number of sites. An atom's listed neighbours are only its nearest, and may leave out bonds that are over about a tenth longer. So these volumes and the series leave out the new site that a vacancy's atom may take elsewhere, which its formation volume and enthalpy would include. A charged defect's values depend on where its electrons go, and have the Fermi level tied to the valence band's top unless they name the conduction band. Where a strain splits either edge, dipoles and slopes take its mean, while the series takes the highest valence state and the lowest conduction one. Under biaxial strain the crystal is a film on the named plane with a free face, and under uniaxial stress a bar along the named direction with free sides, both by linear elasticity. Planes or directions that are alike in HSE06 are listed apart where another method tells them apart. They may be alike only by chance. Otherwise that method's state has less symmetry, or a slight distortion was averaged away in HSE06, and then which of them is singled out is arbitrary. Slopes are for the printed orientation under each equivalent plane or direction. The series takes at each sign the one that lowers the energy most, as if the defect could turn. Each charge is oriented and turned by itself, so the difference of two charges' printed slopes needn't be a level's. The values hold only for the printed form and its copies under the host's symmetry. Any form on an unlike site or along an unlike bond wasn't strained, though it can lie close in energy and have slopes of the other sign.", "notes": ["By the search it can also take the charge -1, at which it wasn't strained.", "All the methods share a supercell and k-point that needn't have the host's symmetry. Where an unpaired electron has nearly equal orbitals to choose from, that can pick one or turn the dipole."], "host_crystal": {"space_group": "Ia-3", "a_b_c_Å": {"HSE06": [9.825, 9.825, 9.825], "DD-r²SCAN": [9.799, 9.799, 9.799], "r²SCAN": [9.834, 9.834, 9.834]}, "volume_per_atom_Å3": {"HSE06": 11.85, "DD-r²SCAN": 11.76, "r²SCAN": 11.89}, "bulk_modulus_GPa": {"HSE06": 182, "DD-r²SCAN": 192, "r²SCAN": 182}, "elastic_constants_in_HSE06_GPa": {"C11": 292, "C12": 128, "C44": 95}, "band_gap_eV": {"HSE06": 5.71, "DD-r²SCAN": 6.73, "r²SCAN": 4.44}, "gap_under_pressure_meV_per_GPa": {"HSE06": 8.1, "DD-r²SCAN": 8.1, "r²SCAN": 8.3}, "dipole_to_add_per_unit_charge_for_the_conduction_band_in_HSE06_eV": [1.5, 1.5, 1.5, 0.0, 0.0, 0.0]}, "states": [{"charge": 2, "net_spin_μB": 0, "structure_in_HSE06": {"point_group_within_0.1_Å": "1", "in_words": "One Al has 5 O at 1.83 to 1.96 Å, and lies 0.33 Å from a site of Sc, which in the perfect crystal has 6 neighbours at a mean 2.12 Å. A site of O, which in the perfect crystal has 4 neighbours at a mean 2.12 Å, is empty, with 3 Sc at 2.30 to 2.33 Å and 1 Al at 2.45 Å from its middle. The host's other largest moves are O by 0.37 Å and O by 0.37 Å.", "nearest_atoms_Å": ["Al -0.74 -0.41 0.88", "O -1.84 0.32 2.15", "O 0.28 -1.77 1.69", "O -1.43 -1.74 -0.29", "O 0.68 0.73 1.50", "O -1.59 0.78 -0.42", "Sc 2.42 -0.77 -1.92", "Sc 1.96 1.92 0.39", "Sc -0.67 1.97 -1.87"]}, "Bader_charges_and_volumes_in_HSE06": "Al +2.57 e and 3.8 Å³; the perfect host's O -1.43 e and 14.1 Å³; the perfect host's Sc +2.14 e and 8.4 Å³", "elastic_dipole_eV": {"HSE06": [-5.6, -5.2, -6.3, -4.1, -2.9, 0.7], "DD-r²SCAN": [-6.2, -5.7, -7.0, -4.3, -2.9, 0.9], "r²SCAN": [-5.5, -5.1, -6.3, -4.1, -2.7, 0.9]}, "relaxation_volume_Å3": {"HSE06": -5.0, "DD-r²SCAN": -5.3, "r²SCAN": -5.0}, "relaxation_volume_with_the_Fermi_level_at_the_conduction_band_Å3": {"HSE06": -2.4, "DD-r²SCAN": -2.7, "r²SCAN": -2.3}, "slopes_of_the_formation_energy": {"meV_per_%_of_biaxial_strain": {"(0 0 1)": {"HSE06": 52, "DD-r²SCAN": 57, "r²SCAN": 50}, "(0 1 0)": {"HSE06": 74, "DD-r²SCAN": 81, "r²SCAN": 72}, "(1 0 0)": {"HSE06": 66, "DD-r²SCAN": 72, "r²SCAN": 65}}, "meV_per_%_of_strain_under_uniaxial_stress": {"[1 1 0]": {"HSE06": 11, "DD-r²SCAN": 10, "r²SCAN": 7}, "[1 -1 0]": {"HSE06": 29, "DD-r²SCAN": 34, "r²SCAN": 31}, "[1 0 -1]": {"HSE06": -8, "DD-r²SCAN": -4, "r²SCAN": -6}, "[1 0 1]": {"HSE06": 64, "DD-r²SCAN": 66, "r²SCAN": 60}, "[0 1 -1]": {"HSE06": -25, "DD-r²SCAN": -25, "r²SCAN": -26}, "[0 1 1]": {"HSE06": 76, "DD-r²SCAN": 80, "r²SCAN": 76}}}}, {"charge": 1, "net_spin_μB": 1, "structure_in_HSE06": {"point_group_within_0.04_Å": "1", "in_words": "One Al has 5 O at 1.84 to 1.95 Å, and lies 0.22 Å from a site of Sc, which in the perfect crystal has 6 neighbours at a mean 2.12 Å. A site of O, which in the perfect crystal has 4 neighbours at a mean 2.12 Å, is empty, with 3 Sc at 2.18 to 2.21 Å and 1 Al at 2.34 Å from its middle. The largest moments, in μB, are 0.22 on Sc, 0.22 on Sc and 0.18 on Sc.", "nearest_atoms_Å": ["Al -0.77 0.51 0.71", "O -1.97 1.30 1.86", "O 0.20 -0.80 1.74", "O -1.76 -0.83 -0.26", "O -1.43 1.68 -0.68", "O 0.57 1.73 1.41", "Sc 1.89 0.47 -2.30", "Sc 1.50 -2.09 0.61", "Sc -0.67 -1.70 -1.89"]}, "elastic_dipole_eV": {"HSE06": [-9.5, -6.9, -7.8, 0.3, -1.8, -1.6], "DD-r²SCAN": [-10.2, -7.4, -8.4, 0.5, -1.8, -1.8], "r²SCAN": [-9.4, -6.8, -7.8, 0.5, -1.5, -1.8]}, "relaxation_volume_Å3": {"HSE06": -7.1, "DD-r²SCAN": -7.3, "r²SCAN": -7.0}, "relaxation_volume_with_the_Fermi_level_at_the_conduction_band_Å3": {"HSE06": -5.8, "DD-r²SCAN": -6.0, "r²SCAN": -5.7}, "slopes_of_the_formation_energy": {"meV_per_%_of_biaxial_strain": {"(0 0 1)": {"HSE06": 95, "DD-r²SCAN": 101, "r²SCAN": 92}, "(0 1 0)": {"HSE06": 113, "DD-r²SCAN": 120, "r²SCAN": 111}, "(1 0 0)": {"HSE06": 64, "DD-r²SCAN": 68, "r²SCAN": 62}}, "meV_per_%_of_strain_under_uniaxial_stress": {"[1 1 0]": {"HSE06": 56, "DD-r²SCAN": 61, "r²SCAN": 57}, "[1 -1 0]": {"HSE06": 17, "DD-r²SCAN": 17, "r²SCAN": 13}, "[1 0 -1]": {"HSE06": 20, "DD-r²SCAN": 24, "r²SCAN": 23}, "[1 0 1]": {"HSE06": 66, "DD-r²SCAN": 69, "r²SCAN": 61}, "[0 1 -1]": {"HSE06": 28, "DD-r²SCAN": 33, "r²SCAN": 29}, "[0 1 1]": {"HSE06": 21, "DD-r²SCAN": 20, "r²SCAN": 18}}}}, {"charge": 0, "net_spin_μB": 0, "structure_in_HSE06": {"point_group_within_0.1_Å": "1", "in_words": "One Al has 5 O at 1.91 to 1.98 Å, and lies on a site of Sc, which in the perfect crystal has 6 neighbours at a mean 2.12 Å. A site of O, which in the perfect crystal has 4 neighbours at a mean 2.12 Å, is empty, with 3 Sc at 2.08 to 2.13 Å and 1 Al at 2.19 Å from its middle.", "nearest_atoms_Å": ["Al -0.72 0.49 0.67", "O -1.98 1.29 1.87", "O 0.17 -0.78 1.87", "O -1.87 -0.83 -0.22", "O -1.51 1.71 -0.67", "O 0.56 1.77 1.47", "Sc 1.79 0.45 -2.19", "Sc 1.43 -2.00 0.61", "Sc -0.69 -1.62 -1.79"]}, "elastic_dipole_eV": {"HSE06": [-9.4, -7.7, -8.8, -0.5, -1.1, -0.2], "DD-r²SCAN": [-10.2, -8.1, -9.3, -0.3, -1.3, -0.3], "r²SCAN": [-9.3, -7.6, -8.7, -0.3, -1.0, -0.3]}, "relaxation_volume_Å3": {"HSE06": -7.6, "DD-r²SCAN": -7.7, "r²SCAN": -7.5}, "slopes_of_the_formation_energy": {"meV_per_%_of_biaxial_strain": {"(0 0 1)": {"HSE06": 94, "DD-r²SCAN": 100, "r²SCAN": 91}, "(0 1 0)": {"HSE06": 114, "DD-r²SCAN": 122, "r²SCAN": 112}, "(1 0 0)": {"HSE06": 83, "DD-r²SCAN": 84, "r²SCAN": 79}}, "meV_per_%_of_strain_under_uniaxial_stress": {"[1 1 0]": {"HSE06": 38, "DD-r²SCAN": 43, "r²SCAN": 39}, "[1 -1 0]": {"HSE06": 34, "DD-r²SCAN": 34, "r²SCAN": 30}, "[1 0 -1]": {"HSE06": 29, "DD-r²SCAN": 32, "r²SCAN": 31}, "[1 0 1]": {"HSE06": 57, "DD-r²SCAN": 62, "r²SCAN": 55}, "[0 1 -1]": {"HSE06": 25, "DD-r²SCAN": 28, "r²SCAN": 26}, "[0 1 1]": {"HSE06": 38, "DD-r²SCAN": 36, "r²SCAN": 34}}}}], "levels": [{"transition": "(+2/+1)", "notes": ["These charges' lowest forms are different centres, on unlike sites, along unlike axes or with their parts exchanged. So this level and its shifts hold only if the defect can move from one to the other."], "above_the_valence_band_eV": {"HSE06": 3.8, "DD-r²SCAN": 4.27, "r²SCAN": 3.01}, "growth_of_its_distance_from_the_valence_band_meV_per_GPa": {"HSE06": -13, "DD-r²SCAN": -12, "r²SCAN": -13}, "growth_of_its_distance_from_the_conduction_band_meV_per_GPa": {"HSE06": 21, "DD-r²SCAN": 21, "r²SCAN": 21}}, {"transition": "(+1/0)", "above_the_valence_band_eV": {"HSE06": 4.4, "DD-r²SCAN": 5.02, "r²SCAN": 3.65}, "growth_of_its_distance_from_the_valence_band_meV_per_GPa": {"HSE06": -3, "DD-r²SCAN": -3, "r²SCAN": -3}, "growth_of_its_distance_from_the_conduction_band_meV_per_GPa": {"HSE06": 11, "DD-r²SCAN": 11, "r²SCAN": 11}}], "agreement_of_the_methods": "Each of the defect's volumes and slopes has 3 methods. Of the 34 that aren't close to zero, they agree on every sign, and their range is a median 9% of the largest size. They agree on the order of the charges' volumes.", "series_in_HSE06": {"hydrostatic_pressure": {"volume_change_%": [-1.5, 0.0, 1.5], "pressure_GPa": [2.83, 0.0, -2.64], "band_gap_eV": [5.734, 5.712, 5.69], "charge_+2": {"change_in_formation_energy_meV": [-90, 0, 79], "the_same_at_the_conduction_band_meV": [-47, 0, 35], "mean_distance_from_Al_to_its_5_nearest_O_Å": [1.889, 1.898, 1.907], "mean_distance_from_an_empty_site_of_O_to_its_neighbours_Å": [2.329, 2.345, 2.362]}, "charge_+1": {"change_in_formation_energy_meV": [-126, 0, 114], "the_same_at_the_conduction_band_meV": [-105, 0, 92], "mean_distance_from_Al_to_its_5_nearest_O_Å": [1.905, 1.915, 1.924], "mean_distance_from_an_empty_site_of_O_to_its_neighbours_Å": [2.211, 2.228, 2.246]}, "charge_0": {"change_in_formation_energy_meV": [-136, 0, 123], "mean_distance_from_Al_to_its_5_nearest_O_Å": [1.948, 1.958, 1.968], "mean_distance_from_an_empty_site_of_O_to_its_neighbours_Å": [2.109, 2.126, 2.144]}, "(+2/+1)_between_different_centres_above_the_valence_band_eV": [3.769, 3.804, 3.839], "(+1/0)_above_the_valence_band_eV": [4.388, 4.398, 4.406]}, "biaxial_strain_on_(0 0 1)_unless_another_is_named": {"strain_%": [-2.0, -1.0, 0.0, 1.0, 2.0], "stress_GPa": [-6.55, -3.17, 0.0, 2.97, 5.76], "volume_change_per_unit_strain": 1.13, "band_gap_eV": [5.673, 5.697, 5.712, 5.649, 5.582], "rise_of_the_valence_top_beyond_its_mean_slope_meV": [67, 31, 0, 46, 92], "charge_+2": {"plane": ["(0 1 0)", "(0 1 0)", null, "(0 0 1)", "(0 0 1)"], "change_in_formation_energy_meV": [-48, -20, 0, 133, 249], "the_same_at_the_conduction_band_meV": [-127, -51, 0, 7, -12], "mean_distance_from_Al_to_its_5_nearest_O_Å": [1.883, 1.89, 1.898, 1.904, 1.91], "mean_distance_from_an_empty_site_of_O_to_its_neighbours_Å": [2.314, 2.33, 2.345, 2.357, 2.37]}, "charge_+1": {"plane": ["(0 1 0)", "(0 1 0)", null, "(1 0 0)", "(1 0 0)"], "change_in_formation_energy_meV": [-182, -88, 0, 102, 190], "the_same_at_the_conduction_band_meV": [-222, -103, 0, 39, 59], "mean_distance_from_Al_to_its_5_nearest_O_Å": [1.898, 1.906, 1.915, 1.919, 1.923], "mean_distance_from_an_empty_site_of_O_to_its_neighbours_Å": [2.203, 2.215, 2.228, 2.245, 2.262]}, "charge_0": {"plane": ["(0 1 0)", "(0 1 0)", null, "(1 0 0)", "(1 0 0)"], "change_in_formation_energy_meV": [-253, -120, 0, 75, 134], "mean_distance_from_Al_to_its_5_nearest_O_Å": [1.935, 1.946, 1.958, 1.957, 1.956], "mean_distance_from_an_empty_site_of_O_to_its_neighbours_Å": [2.104, 2.115, 2.126, 2.145, 2.165]}, "(+2/+1)_between_different_centres_above_the_valence_band_eV": [3.67, 3.737, 3.804, 3.773, 3.746], "(+1/0)_above_the_valence_band_eV": [4.327, 4.366, 4.398, 4.371, 4.342]}, "uniaxial_stress_along_[1 1 0]_unless_another_is_named": {"strain_%": [-1.0, 0.0, 1.0], "stress_GPa": [-2.39, 0.0, 2.29], "volume_change_per_unit_strain": 0.43, "band_gap_eV": [5.704, 5.712, 5.688], "rise_of_the_valence_top_beyond_its_mean_slope_meV": [15, 0, 18], "charge_+2": {"direction": ["[0 1 1]", null, "[0 1 -1]"], "change_in_formation_energy_meV": [-52, 0, 6], "the_same_at_the_conduction_band_meV": [-69, 0, -43], "mean_distance_from_Al_to_its_5_nearest_O_Å": [1.895, 1.898, 1.9], "mean_distance_from_an_empty_site_of_O_to_its_neighbours_Å": [2.342, 2.345, 2.348]}, "charge_+1": {"direction": ["[1 0 1]", null, "[1 -1 0]"], "change_in_formation_energy_meV": [-53, 0, 31], "the_same_at_the_conduction_band_meV": [-61, 0, 7], "mean_distance_from_Al_to_its_5_nearest_O_Å": [1.91, 1.915, 1.917], "mean_distance_from_an_empty_site_of_O_to_its_neighbours_Å": [2.228, 2.228, 2.232]}, "charge_0": {"direction": ["[1 0 1]", null, "[0 1 -1]"], "change_in_formation_energy_meV": [-60, 0, 22], "mean_distance_from_Al_to_its_5_nearest_O_Å": [1.949, 1.958, 1.96], "mean_distance_from_an_empty_site_of_O_to_its_neighbours_Å": [2.128, 2.126, 2.136]}, "(+2/+1)_between_different_centres_above_the_valence_band_eV": [3.804, 3.804, 3.83], "(+1/0)_above_the_valence_band_eV": [4.391, 4.398, 4.388]}}, "run_times": ["HSE06 relaxation and search for lower states of the perfect supercell, in the DFT code (160 atoms): 33 s on one H200.", "HSE06 relaxation and search for lower states, in the DFT code, 3 runs (159 atoms): 39 to 48 s each on one H100.", "HSE06 relaxations and searches for lower states under strain of the perfect supercell, in the DFT code, 8 runs (160 atoms): 64 to 115 s each on one H200.", "HSE06 relaxations and searches for lower states under strain, in the DFT code, 3 runs (159 atoms): 192 to 302 s each on one H100.", "DD-r²SCAN relaxation and search for lower states of the perfect supercell, in the DFT code (160 atoms): 51 s on one H200.", "DD-r²SCAN relaxation and search for lower states, in the DFT code, 3 runs (159 atoms): 48 to 86 s each on one H100.", "r²SCAN relaxation and search for lower states of the perfect supercell, in the DFT code (160 atoms): 311 s on 8 vCPUs (AMD EPYC).", "r²SCAN relaxation and search for lower states, in the DFT code, 3 runs (159 atoms): 413 to 1,046 s each on 8 vCPUs (AMD EPYC 9755)."]}